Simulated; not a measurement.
{"property": "ideal shear strength", "host": "WS2", "host_structure": "2H", "load": "shear on (0 0 0 1) along [1 -1 0 0]", "series": ["Ideal strengths of 2H-WS2", "The ideal strength of 2H crystals in shear on (0 0 0 1) along [1 -1 0 0]"], "definition": "The crystal's (0 0 0 1) planes, whose normal is z, are sheared evenly towards [1 -1 0 0], which is x, with its atoms and the other five stresses relaxed. The ideal strength is the first peak of the true stress against the engineering strain, along a path that keeps the cell's periodicity and the symmetry that the load leaves. It is an upper bound for a crystal with no defects, and real ones usually fail far below it.", "method": "r²SCAN+rVV10, rev-vdW-DF2 and optB88-vdW each relaxed the crystal and followed its own path, in VASP 6.6.1 (a patched build), in a cell of 6 atoms with 1,024 k-points and Gaussian smearing of 0.1 eV. All values are from plane waves to 600 eV and the PAW datasets W_sv_GW and S_h. Stresses were corrected for the basis's Pulay stress. An optimiser of ours relaxed whatever the load's symmetry leaves free, until what was left should change the stress by about 1% or 0.02 GPa, though a point, even the peak, can be some 6% high where the crystal is about to give way. The highest point was then nudged, within that symmetry, and relaxed again more tightly. A fall of under 2% or 0.03 GPa isn't counted as a peak. The peak is the highest calculated point, so its strain can be off by half a step, and its stress can be about 2% low. The runs had no spin. r²SCAN+rVV10's path was tested near its highest stress, and further back if it was unstable there. The test took the phonons by finite displacements (Phonopy), at the 4 wavevectors of a supercell of 24 atoms with 64 k-points, and long waves in every direction from the elastic constants under that stress. It misses instabilities at other wavevectors, and any that has healed by that strain. Wavevectors are in the conventional cell's reciprocal vectors. Gaps are those on the k-mesh. There is no spin–orbit coupling, zero-point motion or temperature.", "known_errors": "On the cases calculated so far, the main method missed its check against published measurements, most of them taken from abstracts or at second hand: a crystal's lowest limit in shear differed from the stress at an indenter's first pop-in by 38% (1.9 GPa) at the median of 22 crystals, and was the higher in 12, and the order was right in 83% of the pairs whose measurements differ by over 30%. In a sample of cases, a finer k-mesh with less smearing moved most peaks by under 1%, but several metals' by up to 7%. Where a curve pauses, the mesh can also decide whether that pause counts as the first peak, and so change the value severalfold. Single points in a second code, our DFT code, on the same structures gave most peak stresses within 2%, and all over 1 GPa within 6%. ", "peak_stress_GPa": {"r2SCAN+rVV10": 0.6}, "strain_at_the_peak_percent": {"r2SCAN+rVV10": 5.2, "rev-vdW-DF2": 5.2, "optB88-vdW": 5.2}, "how_the_path_ends": {"r2SCAN+rVV10 and rev-vdW-DF2": "The stress passes through a smooth peak.", "optB88-vdW": "The stress falls steeply or the crystal gives way between the peak and a strain of 5.7%."}, "earlier_instability": "In r²SCAN+rVV10 no tested phonon or long wave is clearly unstable at a strain of 5.2%, where the stress is 100% of its highest.", "peak_stress_over_modulus_under_this_load_r2SCAN+rVV10": 0.036, "unstrained_crystal": {"space_group": "P6_3/mmc (194)", "conventional_cell_to_which_the_indices_refer": {"r2SCAN+rVV10": {"a_ang": 3.17, "c_ang": 12.481, "gamma": 120.0}, "rev-vdW-DF2": {"a_ang": 3.171, "c_ang": 12.43, "gamma": 120.0}, "optB88-vdW": {"a_ang": 3.194, "c_ang": 12.537, "gamma": 120.0}}, "modulus_under_this_load_from_the_elastic_constants_r2SCAN+rVV10_GPa": 16.8, "the_same_from_a_parabola_through_the_path's_first_three_points_r2SCAN+rVV10_GPa": 16.4, "structure_r2SCAN+rVV10": {"cell_ang": [[2.746, 1.585, 0.0], [-2.746, 1.585, 0.0], [0.0, 0.0, 12.481]], "atoms_ang": ["W -0.915 1.585 3.120", "W 0.915 1.585 9.361", "S -0.915 1.585 7.799", "S 0.915 1.585 1.559", "S 0.915 1.585 4.682", "S -0.915 1.585 10.923"]}}, "path_r2SCAN+rVV10": {"columns": ["strain_percent", "stress_GPa", "energy_meV_per_atom", "volume_change_percent", "strain_along_z_percent", "the_W–S_bond_that_stretches_most_ang", "space_between_layers_ang", "gap_eV"], "rows": ["0.0 | 0.0 | 0.0 | 0.0 | 0.0 | 2.406 | 3.117 | 1.15", "1.4 | 0.22 | 0.2 | 0.0 | 0.0 | 2.407 | 3.119 | 1.15", "2.4 | 0.38 | 0.5 | 0.1 | 0.1 | 2.407 | 3.127 | 1.16", "3.0 | 0.44 | 0.8 | 0.2 | 0.2 | 2.407 | 3.133 | 1.16", "3.5 | 0.51 | 1.0 | 0.3 | 0.3 | 2.408 | 3.135 | 1.16", "4.4 | 0.56 | 1.6 | 0.4 | 0.4 | 2.408 | 3.152 | 1.17", "5.2 | 0.6 | 2.1 | 0.6 | 0.6 | 2.408 | 3.174 | 1.18", "5.7 | 0.59 | 2.4 | 0.7 | 0.7 | 2.408 | 3.185 | 1.18", "6.1 | 0.56 | 2.7 | 0.7 | 0.7 | 2.408 | 3.192 | 1.18", "7.0 | 0.45 | 3.2 | 0.9 | 0.9 | 2.407 | 3.219 | 1.19"]}, "tests_of_stability_r2SCAN+rVV10": {"columns": ["strain_percent", "lowest_phonon", "stiffness_of_the_softest_long_wave_GPa"], "rows": ["5.2 | 0.54 THz at Γ | 0.8"]}, "path_rev-vdW-DF2_strain_percent_and_stress_GPa": "0.0 0.0; 1.4 0.23; 2.4 0.38; 3.0 0.44; 3.5 0.51; 4.4 0.57; 5.2 0.59; 5.7 0.58; 6.1 0.56; 6.6 0.53; 7.0 0.45", "path_optB88-vdW_strain_percent_and_stress_GPa": "0.0 0.0; 1.4 0.19; 2.4 0.32; 3.0 0.36; 3.5 0.42; 4.4 0.46; 5.2 0.49; 5.7 0.47", "at_the_highest_stress_r2SCAN+rVV10": {"space_group": "C2/m (12)", "stresses_xx_yy_zz_yz_xz_xy_GPa_tension_positive": [-0.01, 0.0, 0.02, 0.0, 0.6, 0.0], "bonds_in_the_cell_with_their_lengths_unstrained_and_here_ang": ["10 W–S: 2.41 to 2.41", "2 W–S: 2.41 to 2.40"], "structure": {"cell_ang": [[2.745, 1.586, 0.0], [-2.745, 1.586, 0.0], [0.655, 0.0, 12.56]], "atoms_ang": ["W -0.695 1.586 3.149", "W 1.351 1.586 9.412", "S -0.482 1.586 7.850", "S 1.133 1.586 1.587", "S 1.137 1.586 4.710", "S -0.477 1.586 10.973"]}}, "run_times": ["r²SCAN+rVV10 relaxation of the crystal, in VASP (6 atoms): 922 s on 16 vCPUs (AMD EPYC).", "r²SCAN+rVV10 relaxations along the path, in VASP, 3 runs (6 atoms): 702 to 1,934 s each on 16 vCPUs (AMD EPYC).", "r²SCAN+rVV10 phonons and stiffness of the unstrained crystal, in VASP (24 atoms): 1,774 s on 32 vCPUs (Intel Xeon).", "r²SCAN+rVV10 phonons and stiffness of the strained crystal, in VASP (24 atoms): 3,672 s on 32 vCPUs (AMD EPYC).", "rev-vdW-DF2 relaxation of the crystal, in VASP (6 atoms): 367 s on 16 vCPUs (AMD EPYC).", "rev-vdW-DF2 relaxations along the path, in VASP, 3 runs (6 atoms): 802 to 1,464 s each on 16 vCPUs (AMD EPYC, Intel Xeon).", "optB88-vdW relaxation of the crystal, in VASP (6 atoms): 239 s on 16 vCPUs (AMD EPYC).", "optB88-vdW relaxations along the path, in VASP, 2 runs (6 atoms): 1,410 to 1,450 s each on 16 vCPUs (AMD EPYC)."]}